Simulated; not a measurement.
{"material": "I4₁/amd GdVO₄(110) on Fm-3m PbSe(100)", "family": "junctions of semiconductors and insulators", "design": {"substrate": "PbSe", "film": "GdVO4", "fit": 1}, "method": "One abrupt interface between two stoichiometric slabs in vacuum, at 0 K, with the film strained to the substrate. Indices are on the axes of each space group's standard setting. Each crystal was relaxed beforehand in r²SCAN+rVV10 in VASP. The learned potential PET-MAD ranked its faces and endings, and with D3 chose the arrangement, and but for magnetic metals and some other magnets set the film's thinning and inner displacements and each slab's far face, which DFT holds as they are. r²SCAN+rVV10 in our DFT code (PAW, 480 eV, dipole correction) relaxed up to 6 Å on each side of the interface, and the same atoms of each slab alone, for up to three pairs of endings. The values are those of the pair with the highest work of separation less the cost of its two cuts, which is the potential's less what the bare slabs gain in DFT. Band edges are those of the unstrained bulk crystals in HSE06, plus any spin–orbit shift, lined up by the atoms' potentials in each slab's middle, and followed to the interface along any field there. The spin–orbit shifts of PbSe are HSE06's own, on that build. They're how far the whole zone's edges move, against the mean potential, when the coupling is turned on. The spin–orbit shifts of GdVO₄ are from r²SCAN in VASP.", "check_against_measurements": {"summary": "The valence offsets were compared with published measurements on 103 pairs, whatever face was measured, and the conduction offsets on 40, many of them derived from measured gaps. They were 0.91 and 0.93 eV off (root mean square). Half of the valence offsets were within 0.38 eV, but 19 missed by over 1 eV, and the worst by 3.9 eV. Sorted afterwards, those with a face that is said to be made neutral by a partly filled plane, or with a warning of a field, did no better than predicting no change, and those with a gap of over 6 eV were about 1.2 eV off. The work and the dipole are unchecked. About a fifth of the library was added after this comparison: most of its magnets, ordered alloys and semimetals, every crystal of over 24 atoms, and those with Pr, Nd or a noble gas.", "properties": {"valence offset": {"bar": "missed, with a mean error in a change of 0.92 eV, against a bar of 0.35 and 1.76 for predicting no change", "least_change_taken_as_resolved": "0.95 eV"}, "conduction offset": {"bar": "missed, with a mean error in a change of 0.70 eV, against a bar of 0.35 and 1.42 for predicting no change", "least_change_taken_as_resolved": "0.95 eV"}}}, "known_limit": "Where our DFT code holds a lanthanide's 4f shell in the core, it uses pslibrary's PAW files with an added f projector. That projector was set by agreement with VASP, so a repeat in VASP isn't wholly independent. Our DFT code often warns that a k-mesh, which is shifted off Γ, lacks the crystal's symmetry. For 107 bulk crystals with that warning, the HSE06 gaps were within 0.1 eV of VASP's. Its effect on the slabs is untested.", "warnings": ["The 4f electrons of Gd are held in the core, as for a trivalent atom, by pslibrary's PAW files with an added f projector that was set by agreement with VASP.", "Nothing tests how far the two crystals would react in time, or whether this interface could be grown. Other faces, endings or oxygen contents can give very different values."], "caution": "Some of these results are doubtful; see the notes after them.", "substrate": {"formula": "PbSe", "space_group": "Fm-3m", "lattice_lengths_A": [6.145, 6.145, 6.145], "face": "(100)", "cells_in_the_ending": 1, "outer_planes_before_relaxing": "PbSe, PbSe at 3.1 Å", "on_the_relaxed_bare_face": "each element's outermost atom lies at a depth of 0.0 Å for Se and 0.1 Å for Pb", "hse06_gap_eV": 0.15, "r2scan_rvv10_gap_without_spin_orbit_coupling_eV": 0.57, "spin_orbit_coupling_included": true, "bare_ionisation_energy_eV": 4.51, "bare_electron_affinity_eV": 4.36}, "film": {"formula": "GdVO4", "space_group": "I4_1/amd", "lattice_lengths_A": [7.159, 7.159, 6.317], "face": "(110)", "cells_in_the_ending": 1, "outer_planes_before_relaxing": "O₂, GdV at 0.9 Å, O₂ at 1.9 Å, O₂ at 2.5 Å", "on_the_relaxed_bare_face": "each element's outermost atom lies at a depth of 0.0 Å for O, 0.9 Å for V and 1.1 Å for Gd", "note": "The lattice lengths are the unstrained crystal's, and the bare levels the strained film's.", "hse06_gap_eV": 4.46, "r2scan_rvv10_gap_without_spin_orbit_coupling_eV": 3.31, "spin_orbit_coupling_included": true, "bare_ionisation_energy_eV": 8.84, "bare_electron_affinity_eV": 4.38}, "fit": "3 cells of GdVO₄(110) on 5 of PbSe(100), with [001] along [001], in 94.4 Å² and 224 atoms; the film is strained by +1.2% and −2.7% in the plane and +0.5% along its normal", "values": {"valence_offset_eV": -4.1, "conduction_offset_eV": 0.21, "work_of_separation_J_per_m2": 0.35, "shortest_distance_across_A": 2.59, "interface_dipole_eV": 0.22, "alignment": "straddling (type I), with the lower conduction edge in PbSe and the higher valence edge in PbSe"}, "standard_errors": {"valence_offset_eV": 0.2, "conduction_offset_eV": 0.2, "interface_dipole_eV": 0.2}, "definitions": {"valence_offset_eV": "The film's valence edge less the substrate's.", "conduction_offset_eV": "The film's conduction edge less the substrate's.", "work_of_separation_J_per_m2": "The energy to part the interface into two relaxed slabs, with the film still strained.", "shortest_distance_across_A": "The shortest distance between an atom of the substrate and one of the film.", "interface_dipole_eV": "How far joining raises the film's levels against the substrate's, from where a common vacuum level puts them.", "standard_errors": "Rough allowances for tied endings, a field in a slab, charge in r²SCAN's bands or a semimetal's gap on the k-mesh. They aren't statistical, and leave out the method's own error."}, "search": ["the learned potential PET-MAD, with D3's dispersion, relaxed 32 placings, and has a work of separation of 0.48 J/m² for this one", "PbSe ends, before relaxing and in one cell of its face, in PbSe, PbSe at 3.1 Å", "GdVO₄ ends, before relaxing and in one cell of its face, in O₂, GdV at 0.9 Å, O₂ at 1.9 Å, O₂ at 2.5 Å", "the potential has no spin, and was given Y in place of Gd"], "other_endings": [], "bonding": "shortest distance across 2.59 Å (O–Pb, the film's atom first); contacts within 1.17 times their covalent radii and 0.7 Å of both atoms' shortest: Gd–Se 2.1 per nm² at 3.42–3.69 Å", "structure": {"cell_A": [[4.345, 4.345, 0.0], [-13.036, 8.69, 0.0], [0.0, 0.0, 57.6]], "symbols": "Pb Se Pb Se Pb Se Pb Se Pb Se Pb Se Pb Se Pb Se Pb Se Pb Se Pb Se Pb Se Pb Se Pb Se Pb Se Pb Se Pb Se Pb Se Pb Se Pb Se Pb Se Pb Se Pb Se Pb Se Pb Se Pb Se Pb Se Pb Se Pb Se Pb Se Pb Se Pb Se Pb Se Pb Se Pb Se Pb Se Pb Se Pb Se Pb Se Pb Se O O Gd V O O O O Gd V O O O O Gd V O O O O Gd V O O O O Gd V O O O O Gd V O O O O Gd V O O O O Gd V O O O O Gd V O O O O Gd V O O O O Gd V O O O O Gd V O O O O Gd V O O O O Gd V O O O O Gd V O O O O Gd V O O O O Gd V O O O O Gd V O O O O Gd V O O O O Gd V O O O O Gd V O O O O Gd V O O O O Gd V O O O O Gd V O O", "substrate_atoms": 80, "positions_from_the_learned_potential_A": [[-6.52, 10.86, 6.98], [-8.69, 8.68, 6.96], [-8.69, 8.69, 9.85], [-6.52, 10.86, 9.86], [-6.52, 10.86, 13.06], [-8.69, 8.69, 13.06], [-8.69, 8.69, 16.13], [-6.52, 10.86, 16.13], [-6.52, 10.86, 19.21], [-8.69, 8.69, 19.21], [-8.69, 8.69, 22.28], [-6.52, 10.86, 22.28], [-6.43, 10.89, 25.51], [-8.63, 8.73, 25.4], [-8.73, 8.75, 28.44], [-6.41, 11.03, 28.43], [-2.18, 6.52, 6.98], [-4.35, 4.34, 6.96], [-4.35, 4.34, 9.85], [-2.18, 6.51, 9.86], [-2.17, 6.52, 13.06], [-4.35, 4.35, 13.06], [-4.35, 4.35, 16.13], [-2.17, 6.52, 16.13], [-2.17, 6.52, 19.21], [-4.35, 4.35, 19.21], [-4.35, 4.35, 22.28], [-2.17, 6.52, 22.28], [-2.24, 6.46, 25.5], [-4.42, 4.29, 25.43], [-4.52, 4.11, 28.48], [-2.26, 6.4, 28.4], [-6.52, 6.52, 6.98], [-4.35, 8.68, 6.96], [-4.35, 8.69, 9.85], [-6.52, 6.51, 9.86], [-6.52, 6.52, 13.06], [-4.35, 8.69, 13.06], [-4.35, 8.69, 16.13], [-6.52, 6.52, 16.13], [-6.52, 6.52, 19.21], [-4.35, 8.69, 19.21], [-4.35, 8.69, 22.28], [-6.52, 6.52, 22.28], [-6.52, 6.5, 25.58], [-4.35, 8.68, 25.43], [-4.4, 8.58, 28.51], [-6.49, 6.49, 28.53], [2.17, 2.17, 6.98], [-8.69, 13.03, 6.96], [4.34, 4.34, 9.85], [2.17, 2.17, 9.86], [2.17, 2.17, 13.06], [0.0, 0.0, 13.06], [0.0, 0.0, 16.13], [2.17, 2.17, 16.13], [2.17, 2.17, 19.21], [0.0, 0.0, 19.21], [0.0, 0.0, 22.28], [2.17, 2.17, 22.28], [-10.82, 10.89, 25.45], [-12.98, 8.72, 25.42], [0.03, 0.05, 28.3], [2.24, 2.26, 28.31], [-2.18, 2.17, 6.98], [-0.0, 4.34, 6.96], [-0.0, 4.34, 9.85], [-2.18, 2.17, 9.86], [-2.17, 2.17, 13.06], [-0.0, 4.35, 13.06], [-0.0, 4.35, 16.13], [-2.17, 2.17, 16.13], [-2.17, 2.17, 19.21], [-0.0, 4.35, 19.21], [-0.0, 4.35, 22.28], [-2.17, 2.17, 22.28], [-2.24, 2.16, 25.4], [-0.03, 4.31, 25.38], [-0.13, 4.11, 28.36], [-2.2, 2.1, 28.22], [2.51, 3.5, 50.64], [-6.27, 7.08, 50.64], [-11.29, 10.36, 49.52], [-7.67, 6.74, 49.78], [-9.13, 11.07, 48.81], [-7.66, 8.2, 48.81], [-10.49, 8.9, 48.04], [-6.3, 10.37, 48.04], [-8.4, 9.64, 47.19], [-10.57, 7.46, 47.13], [-9.16, 7.57, 46.2], [-7.64, 11.7, 46.2], [-6.92, 8.8, 45.59], [-9.88, 10.47, 45.59], [-7.67, 6.74, 44.65], [-11.29, 10.36, 44.65], [-5.61, 7.49, 43.71], [1.85, 3.08, 43.71], [-8.29, 11.05, 43.05], [-8.5, 8.22, 43.05], [-10.57, 7.46, 42.11], [-8.4, 9.63, 42.11], [-6.98, 9.73, 41.16], [-9.82, 9.54, 41.17], [2.5, 3.74, 40.5], [-6.26, 6.83, 40.5], [-11.29, 10.36, 39.56], [-7.67, 6.74, 39.56], [-9.23, 11.12, 38.62], [-7.57, 8.15, 38.62], [-10.46, 8.88, 37.96], [-6.33, 10.39, 37.96], [-8.4, 9.63, 37.02], [-10.57, 7.46, 37.02], [-9.14, 7.57, 36.08], [-7.64, 11.7, 36.04], [-6.9, 8.78, 35.46], [-9.87, 10.44, 35.38], [-7.68, 6.71, 34.56], [-11.28, 10.34, 34.45], [-5.61, 7.46, 33.59], [1.86, 3.09, 33.53], [-8.39, 11.08, 32.73], [-8.5, 8.17, 33.0], [-10.56, 7.36, 32.12], [-8.36, 9.52, 31.95], [-6.88, 9.64, 31.2], [-9.65, 9.08, 30.89], [-9.08, 6.4, 50.64], [-0.47, 5.63, 50.64], [-5.5, 8.91, 49.52], [-1.88, 5.29, 49.78], [-7.68, 5.28, 48.81], [-1.87, 6.75, 48.81], [-4.7, 7.45, 48.04], [-4.85, 4.58, 48.04], [-2.6, 8.19, 47.19], [-4.78, 6.01, 47.13], [-3.36, 6.12, 46.2], [-6.19, 5.9, 46.2], [-1.13, 7.35, 45.59], [-4.08, 9.02, 45.59], [-1.88, 5.29, 44.65], [-5.5, 8.91, 44.65], [0.19, 6.05, 43.71], [-5.39, 10.33, 43.71], [-6.84, 5.26, 43.05], [-2.71, 6.77, 43.05], [-4.78, 6.01, 42.11], [-2.6, 8.19, 42.11], [-5.53, 3.94, 41.16], [-4.02, 8.09, 41.17], [-9.09, 6.64, 40.5], [-0.46, 5.39, 40.5], [-5.5, 8.91, 39.56], [-1.88, 5.29, 39.56], [-7.78, 5.32, 38.62], [-1.77, 6.7, 38.62], [-4.67, 7.43, 37.96], [-4.88, 4.6, 37.96], [-2.6, 8.19, 37.02], [-4.78, 6.01, 37.02], [-3.36, 6.14, 36.06], [-6.2, 5.9, 36.07], [-1.16, 7.42, 35.41], [-4.07, 8.99, 35.43], [-1.88, 5.33, 34.55], [-5.5, 8.88, 34.53], [0.2, 6.05, 33.67], [-5.4, 10.32, 33.62], [-6.9, 5.28, 32.84], [-2.57, 6.74, 32.76], [-4.76, 6.06, 32.12], [-2.54, 8.21, 31.86], [-5.46, 4.21, 30.97], [-4.0, 7.97, 30.99], [-3.29, 4.95, 50.64], [-12.06, 8.53, 50.64], [-4.05, 3.12, 49.52], [-9.12, 12.53, 49.78], [-1.88, 3.83, 48.81], [-0.42, 0.96, 48.81], [1.1, 6.0, 48.04], [0.94, 3.13, 48.04], [-1.16, 2.39, 47.19], [1.02, 4.57, 47.13], [2.43, 4.68, 46.2], [-0.4, 4.46, 46.2], [0.32, 1.56, 45.59], [-2.64, 3.23, 45.59], [-9.12, 12.53, 44.65], [-4.05, 3.12, 44.65], [-11.4, 8.94, 43.71], [-3.95, 4.53, 43.71], [-1.05, 3.81, 43.05], [-1.26, 0.98, 43.05], [1.02, 4.56, 42.11], [-1.16, 2.39, 42.11], [0.26, 2.49, 41.16], [-2.57, 2.3, 41.17], [-3.3, 5.19, 40.5], [-12.05, 8.28, 40.5], [-4.05, 3.12, 39.56], [-9.12, 12.53, 39.56], [-1.99, 3.87, 38.62], [-0.33, 0.91, 38.62], [1.12, 5.98, 37.96], [0.91, 3.15, 37.96], [-1.16, 2.39, 37.02], [1.02, 4.57, 37.02], [2.43, 4.68, 36.04], [-0.42, 4.46, 36.09], [0.33, 1.56, 35.37], [-2.69, 3.28, 35.49], [-9.11, 12.52, 34.46], [-4.06, 3.17, 34.53], [-11.38, 8.9, 33.52], [-3.94, 4.59, 33.57], [-1.08, 3.81, 33.03], [-1.12, 0.94, 32.7], [1.0, 4.63, 32.21], [-1.22, 2.49, 31.93], [0.06, 3.01, 30.88], [-2.74, 2.3, 31.24]], "relaxed_positions_A": [[-6.52, 10.86, 6.98], [-8.69, 8.68, 6.96], [-8.69, 8.69, 9.85], [-6.52, 10.86, 9.86], [-6.52, 10.86, 13.06], [-8.69, 8.69, 13.06], [-8.69, 8.69, 16.13], [-6.52, 10.86, 16.13], [-6.52, 10.86, 19.21], [-8.69, 8.69, 19.21], [-8.69, 8.69, 22.28], [-6.52, 10.86, 22.28], [-6.44, 10.91, 25.43], [-8.63, 8.73, 25.38], [-8.69, 8.82, 28.39], [-6.36, 11.11, 28.58], [-2.18, 6.52, 6.98], [-4.35, 4.34, 6.96], [-4.35, 4.34, 9.85], [-2.18, 6.51, 9.86], [-2.17, 6.52, 13.06], [-4.35, 4.35, 13.06], [-4.35, 4.35, 16.13], [-2.17, 6.52, 16.13], [-2.17, 6.52, 19.21], [-4.35, 4.35, 19.21], [-4.35, 4.35, 22.28], [-2.17, 6.52, 22.28], [-2.25, 6.45, 25.45], [-4.42, 4.3, 25.42], [-4.51, 4.11, 28.41], [-2.26, 6.39, 28.43], [-6.52, 6.52, 6.98], [-4.35, 8.68, 6.96], [-4.35, 8.69, 9.85], [-6.52, 6.51, 9.86], [-6.52, 6.52, 13.06], [-4.35, 8.69, 13.06], [-4.35, 8.69, 16.13], [-6.52, 6.52, 16.13], [-6.52, 6.52, 19.21], [-4.35, 8.69, 19.21], [-4.35, 8.69, 22.28], [-6.52, 6.52, 22.28], [-6.5, 6.51, 25.52], [-4.35, 8.69, 25.42], [-4.39, 8.62, 28.47], [-6.43, 6.51, 28.7], [2.17, 2.17, 6.98], [-8.69, 13.03, 6.96], [4.34, 4.34, 9.85], [2.17, 2.17, 9.86], [2.17, 2.17, 13.06], [0.0, 0.0, 13.06], [0.0, 0.0, 16.13], [2.17, 2.17, 16.13], [2.17, 2.17, 19.21], [0.0, 0.0, 19.21], [0.0, 0.0, 22.28], [2.17, 2.17, 22.28], [-10.81, 10.9, 25.41], [-12.96, 8.73, 25.42], [0.02, 0.07, 28.3], [2.27, 2.3, 28.32], [-2.18, 2.17, 6.98], [-0.0, 4.34, 6.96], [-0.0, 4.34, 9.85], [-2.18, 2.17, 9.86], [-2.17, 2.17, 13.06], [0.0, 4.35, 13.06], [0.0, 4.35, 16.13], [-2.17, 2.17, 16.13], [-2.17, 2.17, 19.21], [0.0, 4.35, 19.21], [0.0, 4.35, 22.28], [-2.17, 2.17, 22.28], [-2.23, 2.14, 25.36], [-0.02, 4.32, 25.36], [-0.14, 4.15, 28.27], [-2.17, 2.12, 28.22], [2.5, 3.5, 50.65], [-6.27, 7.08, 50.66], [-11.3, 10.36, 49.53], [-7.68, 6.74, 49.79], [-9.13, 11.07, 48.83], [-7.67, 8.2, 48.82], [-10.5, 8.9, 48.05], [-6.31, 10.37, 48.05], [-8.4, 9.63, 47.2], [-10.58, 7.46, 47.14], [-9.16, 7.57, 46.21], [-7.64, 11.7, 46.21], [-6.92, 8.8, 45.6], [-9.88, 10.47, 45.6], [-7.68, 6.74, 44.66], [-11.3, 10.36, 44.66], [-5.61, 7.49, 43.72], [1.84, 3.08, 43.72], [-8.3, 11.05, 43.06], [-8.51, 8.22, 43.06], [-10.58, 7.46, 42.12], [-8.4, 9.63, 42.12], [-6.99, 9.73, 41.17], [-9.82, 9.54, 41.18], [2.49, 3.74, 40.51], [-6.26, 6.83, 40.51], [-11.3, 10.36, 39.57], [-7.68, 6.73, 39.57], [-9.23, 11.11, 38.63], [-7.57, 8.15, 38.63], [-10.47, 8.87, 37.97], [-6.34, 10.39, 37.97], [-8.4, 9.63, 37.03], [-10.58, 7.46, 37.03], [-9.15, 7.54, 36.11], [-7.64, 11.71, 36.07], [-6.91, 8.78, 35.45], [-9.87, 10.43, 35.37], [-7.68, 6.7, 34.5], [-11.29, 10.33, 34.44], [-5.6, 7.46, 33.56], [1.84, 3.08, 33.52], [-8.37, 11.1, 32.69], [-8.55, 8.15, 32.99], [-10.56, 7.34, 31.95], [-8.37, 9.52, 31.95], [-6.88, 9.56, 31.22], [-9.63, 9.16, 30.87], [-9.09, 6.4, 50.65], [-0.48, 5.63, 50.66], [-5.5, 8.91, 49.53], [-1.88, 5.29, 49.79], [-7.68, 5.27, 48.83], [-1.88, 6.75, 48.82], [-4.7, 7.45, 48.05], [-4.86, 4.58, 48.05], [-2.61, 8.18, 47.2], [-4.78, 6.01, 47.14], [-3.37, 6.12, 46.21], [-6.2, 5.9, 46.21], [-1.13, 7.35, 45.6], [-4.09, 9.02, 45.6], [-1.89, 5.29, 44.66], [-5.51, 8.91, 44.66], [0.18, 6.04, 43.72], [-5.4, 10.32, 43.72], [-6.85, 5.25, 43.06], [-2.71, 6.77, 43.06], [-4.78, 6.01, 42.12], [-2.61, 8.18, 42.12], [-5.54, 3.94, 41.17], [-4.03, 8.09, 41.18], [-9.1, 6.64, 40.51], [-0.47, 5.38, 40.51], [-5.51, 8.91, 39.57], [-1.89, 5.29, 39.57], [-7.78, 5.32, 38.63], [-1.78, 6.7, 38.63], [-4.68, 7.43, 37.97], [-4.89, 4.59, 37.97], [-2.61, 8.18, 37.03], [-4.78, 6.01, 37.03], [-3.37, 6.12, 36.09], [-6.2, 5.92, 36.1], [-1.16, 7.42, 35.41], [-4.08, 8.98, 35.42], [-1.9, 5.33, 34.5], [-5.51, 8.88, 34.51], [0.2, 6.05, 33.64], [-5.43, 10.3, 33.59], [-6.89, 5.29, 32.81], [-2.63, 6.73, 32.77], [-4.79, 6.08, 31.97], [-2.55, 8.2, 31.85], [-5.46, 4.11, 30.99], [-3.98, 8.02, 30.96], [-3.29, 4.95, 50.65], [-12.06, 8.53, 50.66], [-4.05, 3.12, 49.53], [-9.13, 12.53, 49.79], [-1.89, 3.83, 48.83], [-0.43, 0.96, 48.82], [1.09, 6.0, 48.05], [0.93, 3.13, 48.05], [-1.16, 2.39, 47.2], [1.01, 4.56, 47.14], [2.42, 4.67, 46.21], [-0.4, 4.45, 46.21], [0.32, 1.56, 45.6], [-2.64, 3.22, 45.6], [-9.13, 12.53, 44.66], [-4.06, 3.11, 44.66], [-11.41, 8.94, 43.72], [-3.95, 4.53, 43.72], [-1.05, 3.81, 43.06], [-1.27, 0.97, 43.06], [1.01, 4.56, 42.12], [-1.16, 2.39, 42.12], [0.25, 2.49, 41.17], [-2.58, 2.29, 41.18], [-3.3, 5.19, 40.51], [-12.06, 8.28, 40.51], [-4.06, 3.12, 39.57], [-9.13, 12.53, 39.57], [-1.99, 3.87, 38.63], [-0.33, 0.91, 38.63], [1.12, 5.98, 37.97], [0.91, 3.15, 37.97], [-1.16, 2.39, 37.03], [1.01, 4.56, 37.03], [2.42, 4.66, 36.06], [-0.42, 4.48, 36.11], [0.34, 1.55, 35.37], [-2.69, 3.27, 35.47], [-9.11, 12.51, 34.41], [-4.07, 3.17, 34.5], [-11.37, 8.91, 33.49], [-3.98, 4.58, 33.55], [-1.07, 3.81, 33.0], [-1.15, 0.91, 32.7], [0.99, 4.61, 32.1], [-1.23, 2.47, 31.92], [0.04, 2.91, 30.87], [-2.74, 2.31, 31.22]], "largest_force_eV_per_A": 0.031}, "notes_on_the_results": {"warnings": ["Spin–orbit coupling may close or invert PbSe's gap, so its edges may be out by a few tenths of an eV.", "In r²SCAN's narrower gaps the two crystals' bands overlap, so charge that passes between them may make the offsets too small.", "The comparison with measurements had no search of the whole zone, and took every spin–orbit shift from r²SCAN, so it doesn't test how the edges of PbSe are found here."]}, "run_times": ["structure search with the learned potential PET-MAD and D3 (224 atoms): 329 s on 16 vCPUs (AMD EPYC).", "r²SCAN+rVV10 potentials and edges of a bulk crystal in our DFT code (2 atoms): 4 s on 16 vCPUs (AMD EPYC).", "HSE06 band edges of a bulk crystal in our DFT code (2 atoms): 6 s on 16 vCPUs (AMD EPYC).", "r²SCAN+rVV10 potentials and edges of a bulk crystal in our DFT code (12 atoms): 6 s on 16 vCPUs (AMD EPYC).", "HSE06 band edges of a bulk crystal in our DFT code (12 atoms): 31 s on 16 vCPUs (AMD EPYC).", "r²SCAN+rVV10 relaxation of a slab in our DFT code (224 atoms): 5,120 s on 60 vCPUs (Intel Xeon).", "r²SCAN+rVV10 single point of a slab in our DFT code (224 atoms): 1,318 s on 60 vCPUs (Intel Xeon).", "r²SCAN+rVV10 relaxation of a slab in our DFT code (80 atoms): 90 s on 16 vCPUs (AMD EPYC).", "r²SCAN+rVV10 single point of a slab in our DFT code (80 atoms): 60 s on 16 vCPUs (AMD EPYC).", "r²SCAN+rVV10 relaxation of a slab in our DFT code (144 atoms): 1,289 s on 16 vCPUs (AMD EPYC).", "r²SCAN+rVV10 single point of a slab in our DFT code (144 atoms): 302 s on 16 vCPUs (AMD EPYC).", "HSE06 band edges of PbSe, at listed points and over the zone, in our DFT code (2 atoms): 9 s on 16 vCPUs (Intel Xeon).", "HSE06 band edges of PbSe over the zone, without and with spin–orbit coupling, each started from r²SCAN, in our DFT code (2 atoms): 41 s on 16 vCPUs (Intel Xeon).", "HSE06 band edges of GdVO₄, at listed points and over the zone, in our DFT code (12 atoms): 28 s on 16 vCPUs (Intel Xeon)."]}